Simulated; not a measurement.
{"formula": "NaLaHgF6", "space_group": "P3", "property": "effective masses", "method": {"name": "r²SCAN without spin–orbit coupling or phonons, as the bare bands' conductivity masses, averaged over each edge's carriers at 300 K", "program": "The DFT code and BoltzTraP2 26.3.1", "known_error": "We have no test on bands as narrow as its holes', whose masses depend strongly on the functional, and whose real carriers often hop as small polarons, while in our tests the electrons' masses of 12 semiconductors were 8% off HSE06's."}, "notes": ["A carrier's mass is the harmonic mean over directions.", "The distance to the next band is the least at one k-point, among the states within 0.1 eV of the edge.", "Spin–orbit coupling on its heavy atoms can change the masses markedly.", "Coordinates of k are in the reciprocal axes of the conventional cell.", "The remaining notes are on the crystal's structure and ground state.", "The gap of a halide in r²SCAN is typically 25 to 35% too narrow, by our tests.", "With spin–orbit coupling a gap in r²SCAN is usually too narrow, so it needn't be nearer the real one than the gap without."], "values": {"electron_mass_mₑ": 0.71, "electron_masses_by_direction_mₑ": {"in the ab plane": 0.77, "along c": 0.61}, "electron_density_of_states_mass_mₑ": 0.69, "effective_density_of_conduction_states_at_300_K_per_cm3": 1.5e+19, "conduction_bottom_at": "Γ", "distance_to_the_next_conduction_band_eV": 3.11, "hole_mass_mₑ": 6.4, "hole_masses_by_direction_mₑ": {"in the ab plane": 6.8, "along c": 5.7}, "hole_density_of_states_mass_mₑ": 14, "effective_density_of_valence_states_at_300_K_per_cm3": 1.2e+21, "valence_top_at": "near k = (0, 0, 0.35)", "distance_to_the_next_valence_band_eV": 0.0}, "structure": {"cell": {"a": 6.066, "c": 3.804}, "sites": [["Na", "1a", 0, 0, 0], ["La", "1b", "1/3", "2/3", 0.3098], ["Hg", "1c", "2/3", "1/3", 0.7931], ["F", "3d", 0.0831, 0.3924, 0.8071], ["F", "3d", 0.3747, 0.2923, 0.2965]], "relaxed_in": "r²SCAN", "starting_structure": "a guess, made by putting other elements into another crystal's structure, and relaxing or resizing it with learned potentials"}, "ground_state": {"method": "r²SCAN", "program": "dft", "energy_above_hull_meV_per_atom": 0, "magnetic_order": "none"}, "notes_on_the_results": {"notes": ["Two bands meet at the valence top, to within 5 meV."]}, "run_times": {"this_property": ["r²SCAN single point with band energies, 3 runs (9 atoms, 72 k-points): from 5 s (bands at 1 k-point) to 18 s (bands at 94 k-points) on 4 vCPUs, summing to 39 s.", "r²SCAN single point with band energies, 3 runs (9 atoms, 72 k-points): from 7 s (bands at 271 k-points) to 13 s (bands at 320 k-points) on 16 vCPUs, summing to 28 s.", "BoltzTraP2, band interpolation and Boltzmann transport (9 atoms, 7 bands, 391 irreducible k-points): 10 s on 4 vCPUs (Intel Xeon).", "Together these used 11 vCPU-minutes."]}}